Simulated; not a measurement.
{"formula": "Y2FeIr3", "space_group": "R-3m", "property": "orbital make-up of the electronic states", "method": {"name": "r²SCAN, with Löwdin's projections of the states", "program": "our DFT code", "known_error": "In our tests on 61 crystals, our DFT code and VASP agreed within 0.05 eV on a centre and 1 point on a share nine times in ten, but another choice of orbitals often changes a share by 10 to 60% of itself, and typically moves a centre by 0.1 eV, or by 0.3 for an early metal's d and 0.7 for a metal's p."}, "notes": ["Our DFT code projects the states on free atoms' orbitals, made orthogonal by Löwdin's method, and our own script averages over energy, so counts and shares are approximate.", "A shell's centre is the mean energy of the middle 80% of its filled states, over all its element's atoms, and its marks are the means around their 10% and 90% points. Its count includes its share of the bonds, so a formally empty shell has one too.", "Energies are from the Fermi level, and states are counted down to −12 eV, or −17 for Y 4d. A shell may have gaps between its marks, so its centre is a mean and needn't be a level. Weight in a distant band can pull a mark far out, and the centre too.", "Densities of states are of both spins, and are converged to about 5%, except beside narrow peaks and in dips. Those at the Fermi level are averaged over about 0.1 eV, so beside a steep edge they take in its tail.", "The rest of the states lies in shells that aren't named, such as most elements' outer s, or in no orbital, as between the atoms. Most metals' empty p shells aren't projected on, so their neighbours' counts and shares take in part of that weight.", "The d shell of Y is wide enough to take in part of the neighbours' states, so its weight in the filled states and at the Fermi level can be too high.", "These states are calculated without spin–orbit coupling, which would split Ir 5d.", "The remaining notes are on the crystal's structure and ground state.", "r²SCAN can give a metal moments that are too large, or that the real one lacks, and can choose the wrong order."], "caution": "The crystal's structure or ground state is in some doubt; see the notes after the results.", "structure": {"cell": {"a": 5.479, "c": 12.118}, "sites": [["Y", "6c", 0, 0, 0.3732], ["Fe", "3a", 0, 0, 0], ["Ir", "9d", 0.5, 0, 0.5]], "relaxed_in": "r²SCAN", "starting_structure": "a guess, made by putting other elements into another crystal's structure, and relaxing or resizing it with learned potentials"}, "values": {"filled_shells": {"Y 4d": {"electrons_per_atom": 2.2, "centre_eV": -2.78, "lower_mark_eV": -5.2, "upper_mark_eV": -0.6}, "Fe 3d": {"electrons_per_atom": 6.5, "centre_eV": -3.25, "lower_mark_eV": -5.0, "upper_mark_eV": -0.9}, "Ir 5d": {"electrons_per_atom": 8.0, "centre_eV": -2.93, "lower_mark_eV": -4.9, "upper_mark_eV": -0.9}}, "states_at_the_fermi_level_per_eV_per_atom": 0.49, "mean_states_per_eV_per_atom_in_ranges_from_the_fermi_level": {"−1.5 to 0 eV": 0.88, "−0.3 to 0 eV": 0.59, "0 to 0.3 eV": 0.59, "0 to 1.5 eV": 0.7}, "shares_at_the_fermi_level_percent": {"Ir 5d": 45, "Y 4d": 20, "Fe 3d": 20, "the rest": 15}, "states_at_the_fermi_level_per_eV_per_atom_of_its_element": {"Y 4d": 0.3, "Fe 3d": 0.59, "Ir 5d": 0.44}}, "ground_state": {"method": "r²SCAN", "program": "our DFT code", "energy_above_hull_meV_per_atom": 0, "magnetic_order": "antiferromagnetic"}, "notes_on_the_results": {"notes": ["Within 1.5 eV of the Fermi level the density of states, per eV and atom and averaged over about 0.1 eV, is highest (1.29) at +1.40 eV. Within 1.5 eV of the Fermi level it is lowest (0.49) at +0.05 eV.", "The remaining notes are on the crystal's structure and ground state.", "Learned potentials relaxed some other structures of this formula and put them higher, and DFT didn't calculate them, so one may still be lower."]}, "run_times": {"this_property": ["Our DFT code, r²SCAN single point with density of states (12 atoms, 8×8×8 k-mesh, 15×15×15 k-mesh for the density of states, spin-polarised): 2.5 min on 16 vCPUs (AMD EPYC)."]}}